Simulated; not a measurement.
{"formula": "Zr3Al5", "space_group": "Cmcm", "property": "Bader charges", "method": {"name": "r²SCAN, with Bader's analysis of the density", "program": "our DFT code", "known_error": "In our tests on over 100 crystals, our DFT code's and VASP's mean charges of an element differed by 0.01 e in the median, and by about 0.3 e at most, in perchlorates, where our DFT code's match a calculation with all the electrons."}, "notes": ["Sites are numbered by element in the order of the structure's list, and are given only where an element's atoms differ by 0.05 e or more.", "A Bader charge is not an oxidation state: in a salt it's usually smaller, and in an alloy it also counts how the atoms share the space.", "Our own script averages the atoms' charges, and gives any maximum of the density on a bond between two like atoms of a non-metal or metalloid to those atoms.", "Electrons between the atoms, as in an electride, count as an atom's unless the density has a maximum there."], "caution": "The crystal's structure or ground state is in some doubt; see the notes after the results.", "structure": {"cell": {"a": 8.933, "b": 7.119, "c": 9.21}, "sites": [["Zr", "4c", 0, 0.1303, 0.25], ["Zr", "8e", 0.2936, 0, 0], ["Al", "4c", 0, 0.5158, 0.25], ["Al", "8f", 0, 0.1845, 0.5497], ["Al", "8g", 0.2098, 0.7897, 0.25]], "relaxed_in": "r²SCAN", "starting_structure": "a guess, made by putting other elements into another crystal's structure, and relaxing or resizing it with learned potentials"}, "values": {"mean_charges_e": {"Zr": 1.05, "Al": -0.63}, "charges_of_unlike_sites_e": {"Zr1": 0.91, "Zr2": 1.12, "Al1": -0.6, "Al2": -0.56, "Al3": -0.72}, "mean_basin_volumes_Å3": {"Zr": 17.0, "Al": 19.1}}, "ground_state": {"method": "r²SCAN", "program": "our DFT code", "energy_above_hull_meV_per_atom": 31, "magnetic_order": "none"}, "notes_on_the_results": {"notes": ["The remaining notes are on the crystal's structure and ground state.", "Learned potentials relaxed some other structures of this formula and put them higher, and DFT didn't calculate them, so one may still be lower."]}, "run_times": {"this_property": ["Our DFT code, r²SCAN single point with Bader charges (16 atoms, 294 k-points): 18 s on 16 vCPUs (AMD EPYC)."]}}